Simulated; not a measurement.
{"formula": "Ca3Gd4O9", "space_group": "R3", "property": "refractive index and optical absorption", "method": {"name": "r²SCAN by independent particles, moved to HSE06's gap, without excitons, local fields, phonons or spin–orbit coupling", "program": "dft", "known_error": "We have no test on magnets, and in our tests on 54 other crystals with direct gaps over 1.2 eV, it missed the refractive index measured below the gap by 3% on average."}, "notes": ["In a magnet one shift for all transitions is crude, and those within an ion's own shell, which colour many such crystals, are missing. r²SCAN misplaces the f levels of Gd, so the transitions from or to them are unreliable.", "The remaining notes are on the crystal's structure and ground state.", "The gap in r²SCAN is typically 20 to 30% too narrow, by our tests.", "r²SCAN can choose the wrong magnetic order, or give one to a crystal that really has none."], "caution": "The crystal's structure or ground state is in some doubt; see the notes after the results.", "structure": {"cell": {"a": 5.839, "c": 25.449}, "sites": [["Ca", "3a", 0, 0, 0], ["Ca", "3a", 0, 0, 0.1812], ["Ca", "3a", 0, 0, 0.5652], ["Gd", "3a", 0, 0, 0.3083], ["Gd", "3a", 0, 0, 0.4352], ["Gd", "3a", 0, 0, 0.7425], ["Gd", "3a", 0, 0, 0.8732], ["O", "9b", 0.023, 0.6506, 0.0372], ["O", "9b", 0.0411, 0.3372, 0.9236], ["O", "9b", 0.0436, 0.7079, 0.485]], "relaxed_in": "r²SCAN", "starting_structure": "a guess, made by putting other elements into a known structure and scaling its cell"}, "values": {"refractive_index_at_long_wavelengths": 1.9, "electronic_permittivity": 3.59, "refractive_index_at_589_nm": 1.93, "refractive_index_at_589_nm_by_polarisation": {"across c": 1.93, "along c": 1.92}, "birefringence_at_long_wavelengths": 0.009, "birefringence_at_589_nm": 0.009, "abbe_number": 41, "onset_of_direct_absorption_at_1_per_μm_eV": 5.34, "onset_above_band_gap_eV": 0.13, "onset_of_direct_absorption_at_10_per_μm_eV": 6.01, "direct_absorption_at_589_nm_per_μm": 0, "efficiency_of_an_ideal_solar_cell_0.5_μm_thick_by_direct_absorption_percent": 0.0}, "ground_state": {"method": "r²SCAN", "program": "dft", "energy_above_hull_meV_per_atom": 143, "magnetic_order": "antiferromagnetic", "kind_of_order_is_decided_in_this_method": false}, "notes_on_the_results": {"notes": ["Every transition is moved up by 1.32 eV, which makes the least direct gap 5.21 eV, as in HSE06. That is also its band gap.", "The transition across r²SCAN's least direct gap is weak: its Kane energy 2|p|²/m is 0.50 eV, as a mean over polarisations (0.00 across c and 1.5 along c). The first transition at that point whose mean Kane energy is 1 eV or more lies 1.71 eV higher.", "Some polarisation reaches 1 per μm at 5.22 eV, and at 5.50 eV all of them do, a spread of 0.28 eV. By axis, it is first reached at 5.50 eV across c and 5.22 eV along c.", "Up to 12 eV, the mean ε₂, smoothed, has a peak of 4.9 at 9.6 eV.", "The onsets share the error of HSE06's gap. In our tests on crystals other than halides to which it gave 4 to 6 eV, HSE06 missed 14 measured band gaps by 0.4 eV on average, nearly always too narrow, and 28 edges of absorption by as much, either way.", "The remaining notes are on the crystal's structure and ground state.", "The crystal's relaxation moved far from the starting structure.", "The magnetic order is undecided, since the lowest states are too close to rank with confidence.", "The gap depends on the order: in r²SCAN and on the same k-points, another state, with a net moment of 14.0 μB per formula unit, has a gap that is 0.17 eV narrower."]}, "run_times": {"this_property": ["HSE06 single point with band energies (32 atoms, 16 k-points, bands at 1 k-point, spin-polarised): 1.9 min on 16 vCPUs (AMD EPYC).", "r²SCAN single point with independent-particle optics, 2 runs (32 atoms, 98 k-points, spin-polarised): 1.9 min (1 k-point for the optics, 184 empty bands) and 26 min (229 empty bands) on 16 vCPUs (AMD EPYC).", "Together these used 7.9 vCPU-hours."]}}